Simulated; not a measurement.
{"formula": "La3MnAlSe7", "space_group": "P6_3", "property": "orbital make-up of the electronic states", "method": {"name": "r²SCAN+rVV10, with Löwdin's projections of the states", "program": "our DFT code", "known_error": "In our tests on 61 crystals, our DFT code and VASP agreed within 0.05 eV on a centre and 1 point on a share nine times in ten, but another choice of orbitals often changes a share by 10 to 60% of itself, and typically moves a centre by 0.1 eV, or by 0.3 for an early metal's d and 0.7 for a metal's p."}, "notes": ["Our DFT code projects the states on free atoms' orbitals, made orthogonal by Löwdin's method, and our own script averages over energy, so counts and shares are approximate.", "A shell's centre is the mean energy of the middle 80% of its filled states, over all its element's atoms, and its marks are the means around their 10% and 90% points. Its count includes its share of the bonds, so a formally empty shell has one too.", "Energies are from the valence-band top, and states are counted down to −12 eV, or −17 for La 5d, Al 3p and Se 4p. A shell may have gaps between its marks, so its centre is a mean and needn't be a level. Weight in a distant band can pull a mark far out, and the centre too.", "The shares of the highest filled and the lowest empty state are means over any states that are degenerate with them. Those within 0.3 eV can differ, since a flatter band nearby can outweigh that state.", "The rest of the states lies in shells that aren't named, such as most elements' outer s, or in no orbital, as between the atoms. Most metals' empty p shells aren't projected on, so their neighbours' counts and shares take in part of that weight.", "The d shell of La is wide enough to take in part of the neighbours' states, so its weight in the filled states can be too high.", "The f shell of La is empty in the free atom, so its count is mixed in from other states, and its weight in the filled states depends much on the projection.", "r²SCAN puts the empty f levels of La too low, so their share of the lowest empty states can be too high.", "These states are calculated without spin–orbit coupling, which would split Se 4p.", "The remaining notes are on the crystal's structure and ground state.", "Without a U, the gap in r²SCAN+rVV10 of a compound with moments on an open d shell can be several times too narrow.", "r²SCAN+rVV10 can choose the wrong magnetic order, or give one to a crystal that really has none."], "values": {"filled_shells": {"La 5d": {"electrons_per_atom": 1.8, "centre_eV": null, "lower_mark_eV": null, "upper_mark_eV": -1.1}, "La 4f": {"electrons_per_atom": 0.2, "centre_eV": -1.53, "lower_mark_eV": -3.1, "upper_mark_eV": -0.4}, "Mn 3d": {"electrons_per_atom": 5.3, "centre_eV": -2.79, "lower_mark_eV": -3.9, "upper_mark_eV": -0.8}, "Al 3p": {"electrons_per_atom": 1.7, "centre_eV": null, "lower_mark_eV": null, "upper_mark_eV": -1.9}, "Se 4p": {"electrons_per_atom": 4.7, "centre_eV": -2.28, "lower_mark_eV": -4.2, "upper_mark_eV": -0.8}}, "shares_within_0.3_eV_of_the_valence_band_top_percent": {"Se 4p": 66, "Mn 3d": 22, "La 5d": 6, "La 4f": 3, "the rest": 3}, "shares_within_0.3_eV_of_the_conduction_band_bottom_percent": {"Mn 3d": 37, "La 5d": 32, "La 4f": 18, "Se 4p": 5, "the rest": 7}, "shares_of_the_highest_filled_state_percent": {"Se 4p": 68, "Mn 3d": 20, "La 5d": 5, "La 4f": 4, "the rest": 2}, "shares_of_the_lowest_empty_state_percent": {"Mn 3d": 39, "La 5d": 35, "La 4f": 15, "Se 4p": 4, "the rest": 7}}, "structure": {"cell": {"a": 10.582, "c": 6.339}, "sites": [["La", "6c", 0.1456, 0.3749, 0], ["Mn", "2a", 0, 0, 0.2841], ["Al", "2b", "1/3", "2/3", 0.4156], ["Se", "2b", "1/3", "2/3", 0.7855], ["Se", "6c", 0.0942, 0.2391, 0.5428], ["Se", "6c", 0.0949, 0.5755, 0.2724]], "relaxed_in": "r²SCAN+rVV10", "starting_structure": "a guess, made by putting other elements into another crystal's structure, and relaxing or resizing it with learned potentials"}, "ground_state": {"method": "r²SCAN+rVV10", "program": "our DFT code", "energy_above_hull_meV_per_atom": 0, "magnetic_order": "antiferromagnetic"}, "notes_on_the_results": {"notes": ["Part of La 5d lies far down, among the s bands, which pull its lower mark down to −11.4 eV, and can pull its centre too, which comes out at −3.36 eV, so neither is given as a value.", "Part of Al 3p lies far down, among the s bands, which pull its lower mark down to −12.8 eV, and can pull its centre too, which comes out at −6.08 eV, so neither is given as a value."]}, "run_times": {"this_property": ["Our DFT code, r²SCAN+rVV10 single point with density of states (24 atoms, 36 k-points, 324-point k-mesh for the density of states, spin-polarised): 6.3 min on 16 vCPUs (AMD EPYC)."]}}